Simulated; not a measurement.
{"formula": "La3(TeO6)(BO3)", "space_group": "P6_3", "property": "orbital make-up of the electronic states", "method": {"name": "r²SCAN, with Löwdin's projections of the states", "program": "our DFT code", "known_error": "In our tests on 61 crystals, our DFT code and VASP agreed within 0.05 eV on a centre and 1 point on a share nine times in ten, but another choice of orbitals often changes a share by 10 to 60% of itself, and typically moves a centre by 0.1 eV, or by 0.3 for an early metal's d and 0.7 for a metal's p."}, "notes": ["Our DFT code projects the states on free atoms' orbitals, made orthogonal by Löwdin's method, and our own script averages over energy, so counts and shares are approximate.", "A shell's centre is the mean energy of the middle 80% of its filled states, over all its element's atoms, and its marks are the means around their 10% and 90% points. Its count includes its share of the bonds, so a formally empty shell has one too.", "What a shell has below the lowest energy that is counted, as in the 2s bands of N, O and F, is left out, so its count can be short.", "Energies are from the valence-band top, and states are counted down to −12 eV, or −17 for Te 5s. A shell may have gaps between its marks, so its centre is a mean and needn't be a level. Weight in a distant band can pull a mark far out, and the centre too.", "The shares of the highest filled and the lowest empty state are means over any states that are degenerate with them. Those within 0.3 eV can differ, since a flatter band nearby can outweigh that state.", "The rest of the states lies in shells that aren't named, such as most elements' outer s, or in no orbital, as between the atoms. Most metals' empty p shells aren't projected on, so their neighbours' counts and shares take in part of that weight.", "The d shell of La is wide enough to take in part of the neighbours' states, so its weight in the filled states can be too high.", "The f shell of La is empty in the free atom, so its count is mixed in from other states, and its weight in the filled states depends much on the projection.", "r²SCAN puts the empty f levels of La too low, so their share of the lowest empty states can be too high.", "These states are calculated without spin–orbit coupling, which would split Te 5p.", "The remaining notes are on the crystal's structure and ground state.", "The gap in r²SCAN is typically 20 to 30% too narrow, by our tests."], "values": {"filled_shells": {"La 5d": {"electrons_per_atom": 1.1, "centre_eV": -2.28, "lower_mark_eV": -4.8, "upper_mark_eV": -0.7}, "La 4f": {"electrons_per_atom": 0.2, "centre_eV": -1.36, "lower_mark_eV": -4.2, "upper_mark_eV": -0.2}, "B 2p": {"electrons_per_atom": 1.0, "centre_eV": -3.97, "lower_mark_eV": -4.7, "upper_mark_eV": -2.4}, "Te 5s": {"electrons_per_atom": 0.7, "centre_eV": -8.38, "lower_mark_eV": -11.2, "upper_mark_eV": -8.2}, "Te 5p": {"electrons_per_atom": 1.2, "centre_eV": -4.58, "lower_mark_eV": -4.9, "upper_mark_eV": -4.0}, "O 2p": {"electrons_per_atom": 4.9, "centre_eV": -1.81, "lower_mark_eV": -4.6, "upper_mark_eV": -0.3}}, "shares_within_0.3_eV_of_the_valence_band_top_percent": {"O 2p": 92, "La 5d": 2, "La 4f": 2, "the rest": 3}, "shares_within_0.3_eV_of_the_conduction_band_bottom_percent": {"O 2p": 31, "Te 5s": 26, "La 4f": 20, "La 5d": 11, "the rest": 11}, "shares_of_the_highest_filled_state_percent": {"O 2p": 93, "La 5d": 2, "La 4f": 2, "the rest": 4}, "shares_of_the_lowest_empty_state_percent": {"O 2p": 29, "Te 5s": 21, "La 4f": 12, "La 5d": 5, "the rest": 32}}, "structure": {"cell": {"a": 8.929, "c": 5.685}, "sites": [["La", "6c", 0.0729, 0.3523, 0], ["B", "2a", 0, 0, 0.334], ["Te", "2b", "1/3", "2/3", 0.4588], ["O", "6c", 0.0393, 0.1697, 0.3414], ["O", "6c", 0.1365, 0.605, 0.25], ["O", "6c", 0.2236, 0.7579, 0.6541]], "relaxed_in": "r²SCAN", "starting_structure": "a guess, made by putting other elements into another crystal's structure, and relaxing or resizing it with learned potentials"}, "ground_state": {"method": "r²SCAN", "program": "our DFT code", "energy_above_hull_meV_per_atom": 0, "magnetic_order": "none"}, "run_times": {"this_property": ["Our DFT code, r²SCAN single point with density of states (28 atoms, 80 k-points, 490-point k-mesh for the density of states): 52 s on 16 vCPUs (AMD EPYC)."]}}